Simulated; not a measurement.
{"formula": "CdV2O2F8", "space_group": "P-1", "property": "band gap", "method": {"name": "HSE06, without phonons or spin–orbit coupling, but for the values that name the coupling", "program": "dft"}, "notes": ["Coordinates of k are in the reciprocal axes of the conventional cell."], "caution": "The crystal's structure or ground state is in some doubt; see the notes after the results.", "structure": {"cell": {"a": 5.143, "b": 4.84, "c": 7.086, "alpha": 74.17, "beta": 73.78, "gamma": 87.96}, "sites": [["Cd", "1a", 0, 0, 0], ["V", "2i", 0.3457, 0.3504, 0.2512], ["O", "2i", 0.2833, 0.3735, 0.4731], ["F", "2i", 0.0728, 0.5539, 0.1644], ["F", "2i", 0.1528, 0.0329, 0.2719], ["F", "2i", 0.3526, 0.8575, 0.7725], ["F", "2i", 0.4328, 0.3282, 0.9059]], "relaxed_in": "r²SCAN+rVV10", "starting_structure": "a guess, made by putting other elements into another crystal's structure, and relaxing or resizing it with learned potentials"}, "values": {"band_gap_eV": 5.26, "gap_type": "direct", "valence_top_at": "zone-boundary point k = (0, 0.5, 0)", "conduction_bottom_at": "zone-boundary point k = (0, 0.5, 0)", "least_direct_gap_eV": 5.26, "band_gap_with_spin_orbit_eV": 5.26}, "ground_state": {"method": "r²SCAN+rVV10", "program": "dft", "energy_above_hull_meV_per_atom": 0, "band_gap_eV": 3.64, "magnetic_order": "none"}, "notes_on_the_results": {"notes": ["Spin–orbit coupling doesn't change the gap in r²SCAN on this structure, and so is taken not to change HSE06's.", "The remaining notes are on the crystal's structure and ground state.", "The crystal's relaxation moved far from the starting structure."], "on_the_method": {"known_error": "In our tests on 35 oxides of early transition metals to which it gave over 4 eV, HSE06's gap was always wider than the measured one, mostly an edge of absorption, by 1.0 eV on average."}}, "run_times": {"this_property": ["HSE06 single point with band energies (13 atoms, 40 k-points, bands at 6 k-points): 11 s on 16 vCPUs (AMD EPYC).", "r²SCAN single point (13 atoms, 72 k-points): 15 s on 4 vCPUs (Intel Xeon).", "r²SCAN single point (13 atoms, 280 k-points): 11 s on 16 vCPUs (Intel Xeon).", "r²SCAN single point with band energies (13 atoms, 72 k-points, bands at 215 k-points): 6 s on 16 vCPUs (AMD EPYC).", "r²SCAN single point with band energies (13 atoms, 72 k-points, bands at 53 k-points): 18 s on 4 vCPUs (Intel Xeon).", "r²SCAN+SOC single point with band energies (13 atoms, 72 k-points, with a search for the band edges over many further k-points): 8 s on 16 vCPUs (AMD EPYC).", "Together these used 12 vCPU-minutes.", "Of these, the runs added for a study of the band edges with spin–orbit coupling (methods run: r²SCAN, r²SCAN+SOC) used 8.9 vCPU-minutes.", "A calculation may also rest on runs that weren't added for it."]}}